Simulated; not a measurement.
{"series": "Adsorption of RuCp2 on the hydroxylated (100) faces of Si and Ge", "what_changes": "the share of Ge", "about": "These values are gathered from the members' own records, and the series may have further members that aren't given here. A pair of members is compared in the methods that have both. The methods disagree on it if two put it in opposite orders, each by more than any stated margin, and it's otherwise too close to tell if one is within that margin. Signs are counted likewise. A percentage is null where the mean size is within the margin. Agreement between methods doesn't show that they're right.", "quantities": [{"quantity": "adsorption energy, in eV", "methods_and_checks": ["Plane-wave PAW DFT, with one adsorbate in a periodic slab's cell. A learned potential proposed the poses, r²SCAN+rVV10 relaxed the best, and the other functionals took its lowest structure, which they relaxed again on metals and left as it was elsewhere, so another form may be lower in them. Each value is for the lowest structure found in which the adsorbate stays whole, counted from the clean slab and the free adsorbate, and is negative for binding. A member that reacted in every start, or in effect in its lowest structure, is missing. Reactions weren't searched for and no barrier was calculated, so a member with no remark on a lower product may be only metastable too. Members can also differ in their cell, as each one's coverage shows, and unlike surfaces in their slab's thickness and in how fully they're ended."], "members": [{"member": "Si(100)-(2×1), with one OH and one H on each dimer, and every OH on the same side of the row", "note": "0.8 per nm²; no bond to the surface; counted from a metastable form of the clean slab; its class is unchecked against measurements", "r²SCAN+rVV10": -0.85, "rev-vdW-DF2": -0.76, "RPBE-D3": -0.79, "HSE06-D3": -0.85, "ωB97M-V": -0.89}, {"member": "Si₀.₅Ge₀.₅(100), with OH on each dimer's Si and H on its Ge, on alternate sides of the row", "note": "0.8 per nm²; no bond to the surface; its class is unchecked against measurements", "r²SCAN+rVV10": -0.85, "rev-vdW-DF2": -0.72, "RPBE-D3": -0.77, "HSE06-D3": -0.88, "ωB97M-V": -0.89}, {"member": "Ge(100)-(2×1), with one OH and one H on each dimer, and every OH on the same side of the row", "note": "0.8 per nm²; no bond to the surface; its class is unchecked against measurements", "r²SCAN+rVV10": -0.7, "rev-vdW-DF2": -0.63, "RPBE-D3": -0.63, "HSE06-D3": -0.72, "ωB97M-V": -0.71}], "agreement": {"margin": 0.05, "all methods": {"on_each_member's_sign": {"agree": 3, "disagree": 0}, "on_each_pair's_order": {"agree": 2, "disagree": 0, "too_close_to_tell": 1}}, "rev-vdW-DF2 against r²SCAN+rVV10": {"on_each_member's_sign": {"agree": 3, "disagree": 0}, "on_each_pair's_order": {"agree": 2, "disagree": 0, "too_close_to_tell": 1}, "mean_difference": 0.0967, "mean_absolute_difference_as_percent_of_the_mean_size": 12.1, "mean_absolute_difference_in_changes_between_members_as_percent_of_their_mean_size": 40.0}, "RPBE-D3 against r²SCAN+rVV10": {"on_each_member's_sign": {"agree": 3, "disagree": 0}, "on_each_pair's_order": {"agree": 2, "disagree": 0, "too_close_to_tell": 1}, "mean_difference": 0.07, "mean_absolute_difference_as_percent_of_the_mean_size": 8.7, "mean_absolute_difference_in_changes_between_members_as_percent_of_their_mean_size": 13.3}, "HSE06-D3 against r²SCAN+rVV10": {"on_each_member's_sign": {"agree": 3, "disagree": 0}, "on_each_pair's_order": {"agree": 2, "disagree": 0, "too_close_to_tell": 1}, "mean_difference": -0.0167, "mean_absolute_difference_as_percent_of_the_mean_size": 2.1, "mean_absolute_difference_in_changes_between_members_as_percent_of_their_mean_size": 20.0}, "ωB97M-V against r²SCAN+rVV10": {"on_each_member's_sign": {"agree": 3, "disagree": 0}, "on_each_pair's_order": {"agree": 2, "disagree": 0, "too_close_to_tell": 1}, "mean_difference": -0.03, "mean_absolute_difference_as_percent_of_the_mean_size": 3.8, "mean_absolute_difference_in_changes_between_members_as_percent_of_their_mean_size": 20.0}}}]}